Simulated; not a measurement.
{"capacitor": "A film of polar (Pca2₁) Hf₀.₅Zr₀.₅O₂ (111), 6 cation planes thick, at the polar bulk's lattice, between Pt(111) electrodes, polarised upwards, with one O vacancy just above cation plane 4 (by its place in the cubic fluorite), on a site that is threefold in the bulk", "model": "It's a periodic stack at 0 K, which starts as one domain with abrupt, coherent interfaces, though the search may move their outermost anions. One slab of the electrode joins the film's top to the next image's bottom, which shorts the capacitor. The cell's area is 45.3 Å², each plane has 4 of the film's cations, and the electrodes are strained onto it. The alloy is one ordered arrangement, with the same composition in every layer, so its gap can differ from a random alloy's. Unless a change is named, the film starts stoichiometric, with each face ending in a whole plane of O, one for each outermost cation. Its polar axis is at about 55° to its normal. Polarisation is counted from the cubic fluorite's, with every O kept between its two planes of cations.", "method": "Plane-wave PAW DFT in VASP 6.6.1 at 520 eV, with 4 irreducible k-points, Gaussian smearing of 0.15 eV and no spin. For each face the learned potential PET-MAD proposed structures, from a basin-hopping search of the registry and the outermost atoms' places, at one orientation of the electrode. Where it found several low ones, they were ranked by three DFT steps each, in a film of 4 cation planes whose middle was held as in the bulk. The whole stack's atoms and its third cell vector were then relaxed in r²SCAN+rVV10, with PET-MAD proposing the steps. Every other method is a single point on that structure. In that relaxed stack PET-MAD tried 2 anions to take. After three DFT steps its best starts had 0.93 eV, 0.00 eV and 1.02 eV (from the unrelaxed site) over the one that was relaxed in r²SCAN+rVV10, as a neutral cell. The defect repeats every 45 Å² (2.2×10¹⁴ cm⁻²), with its nearest image 7.1 Å away. A defect can trade electrons with the electrodes, and a charged one is then a sheet of charge, which can cost more than a dilute one would. The O goes to O₂ at 0 K, with no zero-point energy or correction of the molecule's binding. Where atoms took each other's sites, the defect is given where it ended. The emptied site is carried with the cation planes beside it. The bands' shifts are those of the electrostatic potential at the cations. A barrier is the distance from the Fermi level to the film's band edge, extrapolated to its outermost cations along the straight line of the electrostatic potential at its middle's atoms, whose slope is the field. In a polar (001) fluorite that line is fitted with a tail from each face, which falls to 31% a plane, so its field is the one that the middle would have without the faces' distortions. r²SCAN+rVV10's edges are those of a crystal that repeats the film's middle, on a Γ-centred mesh and without spin–orbit coupling. A layer's offset is null where it lacks a fifth or more of the bulk's anions.", "known_errors": "These energies have no measured values to be checked against. Faces of nearly the same energy can have very different barriers, and the search can miss a lower one. Between HfO₂, Hf₀.₅Zr₀.₅O₂ and ZrO₂ on one electrode, beyond the usual shift between those films, 30% of the barriers differed by over 0.25 eV (14% of their mean), and the worst by 2.5 eV, which can reverse the change on switching. So such a difference may come from the face that was found, and not from the film or electrode.", "numerical_checks": "The relaxation took 15 DFT points, and left a largest force of 0.022 eV/Å. A single point with spin ended with no moment over 0.05 µB.", "doubts": ["Some of these results are doubtful; see the notes after them."], "the_film's_bulk": {"lattice": "stress-free", "atoms_in_its_cell": 12, "that_cell's_r²SCAN+rVV10_edges_A": [5.245, 5.035, 5.057], "angles_deg": [90.0, 90.0, 90.0], "gaps_eV": {"r²SCAN+rVV10": 4.59, "PBEsol": 4.03, "LDA": 3.97, "RPBE": 4.14, "TASK": 5.33, "HSE06": 5.75}, "the_polar_phase's_r²SCAN+rVV10_polarisation_across_the_film_uC_per_cm2": 31.9, "its_PBEsol_optical_permittivity": 5.31}, "the_electrodes": {"crystal": "fcc Pt", "face": "Pt(111)", "r²SCAN+rVV10_bulk_a_b_c_A": [3.935, 3.935, 3.935], "principal_strains_to_fit_the_film_percent": [-0.5, -3.1], "atomic_planes": 5, "atoms_in_its_first_plane": {"Pt": 7}}, "energy_to_make_it_eV": {"r²SCAN+rVV10": 3.86, "PBEsol": 3.48, "LDA": 3.7, "RPBE": 3.46, "the_methods_agree_in_sign": "yes", "PBEsol_on_a_finer_k-mesh": 3.49}, "without_the_defect": {"outcome": "It stays polar, with 100% of the bulk's polarisation across its middle.", "r²SCAN+rVV10_barriers_at_the_bottom_and_top_eV": {"for_electrons": [2.4, 2.41], "for_holes": [2.19, 2.18]}, "r²SCAN+rVV10_upward_field_MV_per_cm": 0.1}, "r²SCAN+rVV10_surroundings": {"the_emptied_site": {"height_above_the_bottom_cation_plane_A": 8.57, "its_nearest_atoms_before_A": "Zr 2.04; Hf 2.12; Zr 2.16; O 2.52; O 2.72; O 2.73; O 2.79; O 2.79", "and_after_A": "O 1.45; Zr 1.95; O 2.04; O 2.05; Zr 2.13; Hf 2.50; O 2.73; O 2.76"}, "electrons_that_the_electrode's_own_atoms_gain_at_the_bottom_and_top_by_Bader": [0.78, 0.16], "cation_planes_from_the_bottom": {"height_A": [0.0, 2.89, 5.86, 8.79, 11.75, 14.7], "cations'_offset_above_their_layer's_anions_A": [-0.17, -0.1, -0.08, 0.07, 0.2, 0.28], "that_offset_in_the_bulk_A": [0.17, 0.17, 0.17, 0.17, 0.17, 0.17], "states_at_the_Fermi_level_per_eV_and_cation": [0.045, 0.003, 0.00014, 0.00014, 0.0028, 0.047], "cations'_mean_Bader_charge_e": [2.59, 2.67, 2.68, 2.67, 2.67, 2.57], "that_offset_without_the_defect_A": [0.13, 0.17, 0.17, 0.17, 0.17, 0.23], "the_defect's_shift_of_the_bands_against_the_Fermi_level_eV": [-0.23, -0.24, -0.45, -0.45, -0.4, -0.14]}}, "r²SCAN+rVV10_structure": {"formula": "O47Hf12Zr12Pt35", "cell_A": [[-3.486, 6.227, 0.0], [-7.27, 0.0, 0.0], [-3.076, -2.78, 29.878]], "only_these_atoms_are_printed": "those within 4.5 Å of the defect", "the_emptied_site_x_y_z_A": [-6.13, 5.02, 8.57], "atoms_x_y_z_A": "O -5.82 5.15 5.72; Hf -7.50 4.03 5.86; Zr -4.01 4.04 5.90; Zr -2.27 0.93 5.91; O -5.66 2.79 6.53; O -3.65 6.06 6.54; O -4.23 0.17 6.64; O -2.24 3.16 6.87; O -7.23 4.26 8.03; O -2.18 0.72 8.08; O -4.27 4.21 8.25; O -5.99 0.94 8.25; Zr -7.72 6.14 8.72; Hf -3.90 6.15 8.74; Zr -5.85 2.92 8.79; Hf -2.33 2.97 8.90; O -4.00 1.89 9.36; O -9.40 4.97 9.51; O -7.78 2.21 9.56; O -4.66 6.12 10.60; O -5.44 3.39 10.76; O -7.36 5.97 10.86; Hf -4.18 1.77 11.58; Hf -5.79 5.01 11.96; O -7.59 3.79 12.29"}, "notes_on_the_results": {"doubts": ["In the capacitor that it's compared with, the bottom electrode's planes 1 and 2, counted from the film, slid over the next by up to 0.7 Å, out of its crystal's stacking.", "In the capacitor that it's compared with, the top electrode's planes 1 and 2, counted from the film, slid over the next by up to 0.7 Å, out of its crystal's stacking.", "The polar offset reversed at cation planes 1, 2 and 3, so the energy includes that change in the film itself.", "Atoms near the defect ended up to 1.3 Å from their sites, so the energy includes their moving, and it may be spread over several sites.", "Atoms of the film over 6 Å from the defect moved by up to 1.2 Å, so the energy includes a change in the film itself.", "At one face or both, the electrode's atoms moved by a median of up to 0.9 Å against the film, so the energy includes its sliding or rearranging."]}, "run_times": ["r²SCAN+rVV10 relaxation of the film's bulk crystal in VASP (12 atoms): 830 s on 32 vCPUs (AMD EPYC).", "r²SCAN+rVV10, PBEsol, LDA, RPBE, TASK band edges of the film's bulk crystal in VASP (12 atoms): 117 s on 32 vCPUs (AMD EPYC).", "HSE06 band edges of the film's bulk crystal in VASP (12 atoms): 3,415 s on 32 vCPUs (AMD EPYC).", "r²SCAN+rVV10 Berry phases and PBEsol optical permittivity of the film's bulk crystal in VASP (12 atoms): 938 s on 32 vCPUs (AMD EPYC).", "r²SCAN+rVV10 relaxation of an electrode's bulk crystal in VASP (4 atoms): 309 s on 16 vCPUs (AMD EPYC).", "r²SCAN+rVV10 relaxation and single points of a molecule in VASP (2 atoms): 313 s on 16 vCPUs (AMD EPYC).", "search for an interface's structure with the learned potential PET-MAD, 2 runs (71 atoms): 346 to 408 s each on 32 vCPUs (AMD EPYC, Intel Xeon).", "first relaxation of a capacitor with the learned potential PET-MAD, 4 runs (83 to 107 atoms): 16 to 18 s each on 8 vCPUs (AMD EPYC).", "r²SCAN+rVV10 relaxation of a capacitor in VASP, with steps from PET-MAD, 11 runs (83 to 107 atoms): 1,013 to 4,377 s each on 32 vCPUs (AMD EPYC, Intel Xeon).", "search for a defect's site with the learned potential PET-MAD (107 atoms): 136 s on 32 vCPUs (AMD EPYC).", "r²SCAN+rVV10 single point of a capacitor in VASP, with Bader charges by critic2, 2 runs (106 to 107 atoms): 837 to 936 s each on 32 vCPUs (AMD EPYC).", "PBEsol, LDA, RPBE single points of a capacitor in VASP, 2 runs (106 to 107 atoms): 697 to 1,374 s each on 32 vCPUs (AMD EPYC).", "PBEsol single point of a capacitor in VASP, 2 runs (106 to 107 atoms): 856 to 1,049 s each on 32 vCPUs (AMD EPYC, Intel Xeon).", "r²SCAN+rVV10 single point of a capacitor with spin in VASP, 2 runs (106 to 107 atoms): 2,278 to 2,291 s each on 32 vCPUs (AMD EPYC).", "TASK single point of a capacitor in VASP (107 atoms): 1,055 s on 32 vCPUs (AMD EPYC).", "r²SCAN+rVV10 band edges and Berry phase of a crystal that repeats the film's middle in VASP (12 atoms): 81 s on 32 vCPUs (AMD EPYC)."]}